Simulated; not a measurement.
{"material": "R-3m NaInSe₂(10-14) on P-3m1 La₂O₂Se(01-11)", "family": "junctions of semiconductors and insulators", "design": {"substrate": "La2O2Se", "film": "NaInSe2", "fit": 1}, "method": "One abrupt interface between two stoichiometric slabs in vacuum, at 0 K, with the film strained to the substrate. Indices are on the axes of each space group's standard setting. Each crystal was relaxed beforehand in r²SCAN+rVV10 in VASP. The learned potential PET-MAD ranked its faces and endings, and with D3 chose the arrangement, and but for magnetic metals and some other magnets set the film's thinning and inner displacements and each slab's far face, which DFT holds as they are. r²SCAN+rVV10 in our DFT code (PAW, 480 eV, dipole correction) relaxed up to 6 Å on each side of the interface, and the same atoms of each slab alone, for up to three pairs of endings. The values are those of the pair with the highest work of separation less the cost of its two cuts, which is the potential's less what the bare slabs gain in DFT. Band edges are those of the unstrained bulk crystals in HSE06, plus any spin–orbit shift from r²SCAN in VASP, lined up by the atoms' potentials in each slab's middle, and followed to the interface along any field there.", "check_against_measurements": {"summary": "The valence offsets were compared with published measurements on 103 pairs, whatever face was measured, and the conduction offsets on 40, many of them derived from measured gaps. They were 0.91 and 0.93 eV off (root mean square). Half of the valence offsets were within 0.38 eV, but 19 missed by over 1 eV, and the worst by 3.9 eV. Sorted afterwards, those with a face that is said to be made neutral by a partly filled plane, or with a warning of a field, did no better than predicting no change, and those with a gap of over 6 eV were about 1.2 eV off. The work and the dipole are unchecked. About a fifth of the library was added after this comparison: most of its magnets, ordered alloys and semimetals, every crystal of over 24 atoms, and those with Pr, Nd or a noble gas.", "properties": {"valence offset": {"bar": "missed, with a mean error in a change of 0.92 eV, against a bar of 0.35 and 1.76 for predicting no change", "least_change_taken_as_resolved": "0.95 eV"}, "conduction offset": {"bar": "missed, with a mean error in a change of 0.70 eV, against a bar of 0.35 and 1.42 for predicting no change", "least_change_taken_as_resolved": "0.95 eV"}}}, "known_limit": "Our DFT code often warns that a k-mesh, which is shifted off Γ, lacks the crystal's symmetry. For 107 bulk crystals with that warning, the HSE06 gaps were within 0.1 eV of VASP's. Its effect on the slabs is untested.", "warnings": ["Nothing tests how far the two crystals would react in time, or whether this interface could be grown. Other faces, endings or oxygen contents can give very different values."], "substrate": {"formula": "La2O2Se", "space_group": "P-3m1", "lattice_lengths_A": [4.074, 4.074, 7.153], "face": "(01-11)", "cells_in_the_ending": 1, "outer_planes_before_relaxing": "O, La₂Se at 0.9 Å, O at 1.8 Å", "on_the_relaxed_bare_face": "each element's outermost atom lies at a depth of 0.0 Å for O, 0.5 Å for Se and 0.5 Å for La", "hse06_gap_eV": 3.26, "r2scan_rvv10_gap_without_spin_orbit_coupling_eV": 2.71, "spin_orbit_coupling_included": true, "bare_ionisation_energy_eV": 5.08, "bare_electron_affinity_eV": 1.82}, "film": {"formula": "NaInSe2", "space_group": "R-3m", "lattice_lengths_A": [3.979, 3.979, 20.692], "face": "(10-14)", "cells_in_the_ending": 1, "outer_planes_before_relaxing": "NaInSe₂, NaInSe₂ at 3.0 Å", "on_the_relaxed_bare_face": "each element's outermost atom lies at a depth of 0.0 Å for Se, 0.2 Å for Na and 0.5 Å for In", "note": "The lattice lengths are the unstrained crystal's, and the bare levels the strained film's.", "hse06_gap_eV": 1.78, "r2scan_rvv10_gap_without_spin_orbit_coupling_eV": 1.46, "spin_orbit_coupling_included": true, "bare_ionisation_energy_eV": 5.64, "bare_electron_affinity_eV": 3.85}, "fit": "2 cells of NaInSe₂(10-14) on 2 of La₂O₂Se(01-11), with [1-210] along [2-1-10], in 65.0 Å² and 124 atoms; the film is strained by +2.4% and −3.8% in the plane and +0.5% along its normal", "values": {"valence_offset_eV": 0.12, "conduction_offset_eV": -1.36, "work_of_separation_J_per_m2": 0.81, "shortest_distance_across_A": 2.27, "interface_dipole_eV": 0.68, "alignment": "between types I and II, as the two valence edges are nearly level"}, "standard_errors": {}, "definitions": {"valence_offset_eV": "The film's valence edge less the substrate's.", "conduction_offset_eV": "The film's conduction edge less the substrate's.", "work_of_separation_J_per_m2": "The energy to part the interface into two relaxed slabs, with the film still strained.", "shortest_distance_across_A": "The shortest distance between an atom of the substrate and one of the film.", "interface_dipole_eV": "How far joining raises the film's levels against the substrate's, from where a common vacuum level puts them."}, "search": ["the learned potential PET-MAD, with D3's dispersion, relaxed 32 placings, and has a work of separation of 0.83 J/m² for this one", "La₂O₂Se ends, before relaxing and in one cell of its face, in O, La₂Se at 0.9 Å, O at 1.8 Å", "NaInSe₂ ends, before relaxing and in one cell of its face, in NaInSe₂, NaInSe₂ at 3.0 Å"], "other_endings": [], "bonding": "shortest distance across 2.27 Å (In–O, the film's atom first); contacts within 1.17 times their covalent radii and 0.7 Å of both atoms' shortest: In–O 3.1 per nm² at 2.27 Å, Na–Se 3.1 per nm² at 3.03 Å, Se–La 6.2 per nm² at 3.21–3.22 Å", "structure": {"cell_A": [[4.074, 0.0, 0.0], [0.0, 15.951, 0.0], [0.0, 0.0, 53.76]], "symbols": "O La Se La O O La Se La O O La Se La O O La Se La O O La Se La O O La Se La O O La Se La O O La Se La O O La Se La O O La Se La O O La Se La O O La Se La O Se Na In Se Se Na In Se Se Na In Se Se Na In Se Se Na In Se Se Na In Se Se Na In Se Se Na In Se Se Na In Se Se Na In Se Se Na In Se Se Na In Se Se Na In Se Se Na In Se Se Na In Se Se Na In Se", "substrate_atoms": 60, "positions_from_the_learned_potential_A": [[4.07, 3.3, 6.96], [2.03, 2.24, 7.48], [2.03, 7.75, 7.44], [4.07, 5.4, 7.87], [2.04, 4.38, 8.64], [2.04, 1.72, 9.83], [4.07, 0.64, 10.58], [4.07, 6.25, 10.77], [2.04, 3.86, 10.94], [0.0, 2.79, 11.66], [4.07, 0.16, 12.99], [0.0, 7.05, 13.77], [2.04, 4.68, 13.91], [4.07, 2.31, 14.05], [2.04, 1.23, 14.83], [4.07, 6.58, 16.15], [2.04, 5.49, 16.93], [0.0, 3.12, 17.07], [2.04, 0.75, 17.22], [2.04, 7.64, 17.99], [2.09, 5.03, 19.3], [0.06, 3.95, 20.06], [2.05, 1.59, 20.23], [2.1, 7.19, 20.38], [0.08, 6.1, 21.12], [0.19, 3.48, 22.41], [2.14, 2.42, 23.23], [3.92, 0.01, 23.4], [0.26, 5.64, 23.48], [2.38, 4.57, 24.22], [2.03, 11.28, 6.96], [4.07, 10.21, 7.48], [4.07, 15.73, 7.44], [2.03, 13.38, 7.87], [4.07, 12.36, 8.64], [4.07, 9.69, 9.83], [2.03, 8.61, 10.58], [2.03, 14.23, 10.77], [4.07, 11.84, 10.94], [2.04, 10.76, 11.66], [2.04, 8.14, 12.99], [2.04, 15.03, 13.77], [0.0, 12.66, 13.91], [2.04, 10.29, 14.05], [0.0, 9.2, 14.83], [2.04, 14.55, 16.15], [0.0, 13.47, 16.93], [2.04, 11.1, 17.07], [4.07, 8.73, 17.22], [0.0, 15.62, 17.99], [4.03, 13.01, 19.3], [1.98, 11.93, 20.06], [4.06, 9.56, 20.23], [4.02, 15.17, 20.38], [1.97, 14.08, 21.12], [1.85, 11.45, 22.41], [3.97, 10.4, 23.22], [2.19, 7.98, 23.4], [1.79, 13.62, 23.49], [3.74, 12.55, 24.22], [3.07, 3.12, 46.8], [1.03, 5.28, 46.58], [1.03, 1.42, 46.28], [3.06, 7.46, 46.43], [1.03, 1.29, 43.64], [3.06, 3.4, 43.75], [3.06, 7.36, 43.68], [1.03, 5.5, 43.56], [3.07, 7.38, 40.9], [1.03, 1.53, 40.79], [1.03, 5.52, 40.79], [3.06, 3.66, 40.68], [1.03, 5.55, 38.02], [3.06, 7.67, 37.91], [3.06, 3.68, 37.91], [1.03, 1.82, 37.8], [3.07, 3.71, 35.14], [1.03, 5.83, 35.03], [1.03, 1.84, 35.02], [3.06, 7.95, 34.92], [1.03, 1.87, 32.25], [3.06, 3.99, 32.14], [3.06, 7.98, 32.14], [1.03, 6.12, 32.03], [3.01, 7.99, 29.38], [0.98, 2.11, 29.19], [0.93, 6.11, 29.32], [2.92, 4.23, 29.16], [0.73, 6.18, 26.57], [2.91, 8.22, 26.36], [2.74, 4.29, 26.43], [0.8, 2.45, 26.13], [3.07, 11.09, 46.8], [1.03, 13.26, 46.58], [1.03, 9.39, 46.28], [3.06, 15.44, 46.43], [1.03, 9.26, 43.64], [3.06, 11.38, 43.75], [3.06, 15.33, 43.68], [1.03, 13.48, 43.56], [3.07, 15.36, 40.9], [1.03, 9.51, 40.79], [1.03, 13.49, 40.79], [3.06, 11.63, 40.68], [1.03, 13.52, 38.02], [3.06, 15.65, 37.91], [3.06, 11.66, 37.91], [1.03, 9.79, 37.8], [3.07, 11.68, 35.14], [1.03, 13.81, 35.03], [1.03, 9.82, 35.02], [3.06, 15.93, 34.92], [1.03, 9.84, 32.25], [3.06, 11.97, 32.14], [3.06, 0.0, 32.14], [1.03, 14.09, 32.03], [3.11, 0.01, 29.38], [1.07, 10.09, 29.19], [1.13, 14.09, 29.32], [3.21, 12.2, 29.16], [1.32, 14.16, 26.58], [3.22, 0.25, 26.36], [3.39, 12.26, 26.43], [1.26, 10.43, 26.12]], "relaxed_positions_A": [[4.07, 3.3, 6.96], [2.03, 2.24, 7.48], [2.03, 7.75, 7.44], [4.07, 5.4, 7.87], [2.04, 4.38, 8.64], [2.04, 1.72, 9.83], [4.07, 0.64, 10.58], [4.07, 6.25, 10.77], [2.04, 3.86, 10.94], [0.0, 2.79, 11.66], [4.07, 0.16, 12.99], [0.0, 7.05, 13.77], [2.04, 4.68, 13.91], [4.07, 2.31, 14.05], [2.04, 1.23, 14.83], [4.07, 6.58, 16.15], [2.04, 5.49, 16.93], [0.0, 3.12, 17.07], [2.04, 0.75, 17.22], [2.04, 7.64, 17.99], [2.08, 5.01, 19.31], [0.05, 3.93, 20.08], [2.05, 1.56, 20.25], [2.09, 7.17, 20.39], [0.07, 6.08, 21.15], [0.17, 3.44, 22.43], [2.12, 2.38, 23.25], [3.94, -0.02, 23.44], [0.23, 5.6, 23.51], [2.35, 4.55, 24.25], [2.03, 11.28, 6.96], [4.07, 10.21, 7.48], [4.07, 15.73, 7.44], [2.03, 13.38, 7.87], [4.07, 12.36, 8.64], [4.07, 9.69, 9.83], [2.03, 8.61, 10.58], [2.03, 14.23, 10.77], [4.07, 11.84, 10.94], [2.04, 10.76, 11.66], [2.04, 8.14, 12.99], [2.04, 15.03, 13.77], [0.0, 12.66, 13.91], [2.04, 10.29, 14.05], [0.0, 9.2, 14.83], [2.04, 14.55, 16.15], [0.0, 13.47, 16.93], [2.04, 11.1, 17.07], [4.07, 8.73, 17.22], [0.0, 15.62, 17.99], [4.03, 12.99, 19.31], [1.99, 11.9, 20.08], [4.06, 9.54, 20.25], [4.03, 15.14, 20.39], [1.97, 14.06, 21.15], [1.87, 11.41, 22.44], [3.99, 10.36, 23.25], [2.18, 7.95, 23.44], [1.81, 13.57, 23.51], [3.77, 12.52, 24.25], [3.07, 3.06, 46.88], [1.03, 5.22, 46.65], [1.03, 1.36, 46.36], [3.06, 7.4, 46.5], [1.02, 1.23, 43.71], [3.06, 3.35, 43.82], [3.06, 7.3, 43.75], [1.02, 5.44, 43.64], [3.06, 7.33, 40.98], [1.02, 1.47, 40.87], [1.02, 5.46, 40.86], [3.06, 3.6, 40.76], [1.03, 5.49, 38.1], [3.06, 7.61, 37.99], [3.06, 3.62, 37.98], [1.02, 1.76, 37.87], [3.06, 3.65, 35.21], [1.02, 5.77, 35.1], [1.02, 1.78, 35.1], [3.06, 7.89, 34.99], [1.03, 1.81, 32.33], [3.06, 3.93, 32.22], [3.06, 7.92, 32.22], [1.02, 6.06, 32.11], [3.01, 7.95, 29.46], [0.97, 2.08, 29.22], [0.92, 6.06, 29.38], [2.91, 4.18, 29.22], [0.72, 6.15, 26.63], [2.89, 8.18, 26.38], [2.72, 4.26, 26.46], [0.78, 2.44, 26.18], [3.07, 11.03, 46.88], [1.03, 13.2, 46.65], [1.03, 9.34, 46.36], [3.06, 15.38, 46.5], [1.02, 9.2, 43.71], [3.06, 11.32, 43.82], [3.06, 15.27, 43.75], [1.02, 13.42, 43.64], [3.06, 15.3, 40.98], [1.02, 9.45, 40.87], [1.02, 13.44, 40.86], [3.06, 11.57, 40.76], [1.03, 13.46, 38.1], [3.06, 15.59, 37.99], [3.06, 11.6, 37.98], [1.02, 9.73, 37.87], [3.06, 11.62, 35.21], [1.02, 13.75, 35.1], [1.02, 9.76, 35.1], [3.06, 15.87, 34.99], [1.03, 9.78, 32.33], [3.06, 11.91, 32.22], [3.06, -0.06, 32.22], [1.02, 14.03, 32.11], [3.11, -0.03, 29.46], [1.07, 10.05, 29.22], [1.13, 14.04, 29.38], [3.21, 12.16, 29.22], [1.33, 14.13, 26.63], [3.23, 0.21, 26.38], [3.4, 12.24, 26.46], [1.27, 10.42, 26.18]], "largest_force_eV_per_A": 0.019}, "run_times": ["structure search with the learned potential PET-MAD and D3 (124 atoms): 277 s on 16 vCPUs (AMD EPYC).", "r²SCAN+rVV10 potentials and edges of a bulk crystal in our DFT code, 2 runs (4 to 5 atoms): 5 to 10 s each on 16 vCPUs (AMD EPYC).", "HSE06 band edges of a bulk crystal in our DFT code, 2 runs (4 to 5 atoms): 7 s each on 16 vCPUs (AMD EPYC).", "r²SCAN+rVV10 relaxation of a slab in our DFT code, 3 runs (60 to 124 atoms): 73 to 572 s each on 16 vCPUs (AMD EPYC, Intel Xeon).", "r²SCAN+rVV10 single point of a slab in our DFT code, 3 runs (60 to 124 atoms): 47 to 216 s each on 16 vCPUs (AMD EPYC, Intel Xeon)."]}